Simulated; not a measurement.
{"material": "amorphous Al₅₄Si₄₆ oxynitride with 5% N", "family": "silicate, aluminate and oxynitride glasses", "design": {"Al": 54, "Mg": 0, "Sr": 0, "La": 0, "Y": 0, "Sc": 0, "Ta": 0, "Ti": 0, "nitrogen": 5}, "nominal_atomic_percent": {"Al": 20.09, "Si": 17.11, "O": 59.66, "N": 3.14}, "method": "One small cell of this glass, which a learned potential quenched from the melt. r²SCAN in the DFT code relaxed the atoms without spin, in a cell whose volume the potential had set, and HSE06 was run on the result. A gap lies between a cell's highest filled and lowest empty levels at Γ, so tail and defect states count. The formation energy is from the elements' crystals and O₂ and N₂ molecules, with no correction. The quench is many orders of magnitude faster than any real melt's, and the glass has no hydrogen or pores, so a deposited film may be denser or lighter. This composition may crystallise, unmix or lose nitrogen when it is really melted.", "check_against_measurements": "None of these values has been checked against measurements.", "atoms_in_the_cell": {"Al": 16, "N": 2, "O": 49, "Si": 14}, "shows_crystalline_order": false, "formation_energy_ev_per_atom": -2.892, "r2scan_gap_ev": 3.929, "hse06_gap_ev": 4.906, "relaxation": {"converged": true, "steps": 8, "energy_change_ev": -0.075, "largest_force_left_ev_per_angstrom": 0.014}, "structure_from_the_learned_potential": {"cubic_cell_side_angstrom": 10.172, "positions_angstrom": {"Al": [[1.519, 7.593, 1.548], [7.374, 7.827, 3.819], [4.706, 3.852, 1.804], [5.167, 9.096, 9.285], [1.509, 9.574, 6.11], [3.268, 2.25, 5.95], [1.234, 5.307, 9.158], [9.818, 6.126, 4.028], [0.886, 0.246, 3.199], [8.044, 8.163, 8.867], [5.256, 6.396, 9.491], [5.671, 1.573, 0.537], [9.232, 6.138, 0.884], [7.055, 4.578, 4.331], [2.407, 7.997, 8.737], [9.463, 2.818, 2.682]], "N": [[5.777, 7.449, 2.941], [2.35, 0.9, 6.688]], "O": [[8.663, 0.161, 0.584], [6.142, 4.411, 5.794], [7.627, 8.511, 5.411], [2.809, 4.607, 9.491], [8.81, 7.325, 7.561], [4.449, 1.947, 4.735], [8.378, 1.431, 6.096], [1.33, 4.964, 7.408], [9.365, 1.521, 8.593], [9.883, 9.579, 6.687], [7.585, 5.938, 1.332], [5.939, 4.658, 2.933], [4.548, 9.879, 3.247], [0.189, 6.57, 2.288], [4.443, 0.013, 8.129], [5.678, 5.156, 8.38], [3.88, 7.903, 4.768], [9.445, 1.164, 3.564], [0.559, 3.936, 3.001], [4.705, 3.068, 0.093], [7.98, 6.069, 3.982], [2.041, 5.985, 5.029], [0.6, 9.241, 1.775], [1.474, 9.463, 4.431], [1.567, 7.018, 9.95], [9.92, 5.071, 9.94], [7.768, 9.735, 8.105], [8.363, 8.683, 2.678], [4.098, 3.394, 7.363], [1.814, 1.703, 2.98], [4.052, 7.651, 9.161], [5.334, 2.099, 2.249], [2.26, 7.956, 6.874], [7.121, 2.085, 9.945], [4.091, 5.98, 6.552], [9.992, 7.494, 5.106], [2.109, 3.439, 5.117], [8.063, 3.113, 3.921], [5.036, 5.62, 0.909], [6.424, 7.76, 9.345], [9.369, 2.561, 1.014], [3.073, 7.832, 2.234], [2.769, 1.943, 9.1], [9.052, 7.877, 0.197], [5.329, 10.091, 0.478], [6.758, 0.829, 4.062], [1.977, 9.634, 8.982], [9.946, 4.791, 5.212], [3.215, 3.961, 2.64]], "Si": [[6.163, 6.072, 2.044], [5.205, 1.12, 3.597], [4.285, 8.267, 3.212], [3.594, 3.304, 9.065], [5.108, 4.774, 6.949], [8.111, 1.536, 4.516], [1.988, 3.257, 3.343], [3.084, 6.976, 5.779], [1.228, 4.78, 5.837], [8.995, 8.115, 6.178], [8.818, 0.548, 7.408], [8.647, 1.656, 10.091], [2.908, 0.561, 8.237], [9.154, 9.055, 1.372]]}}, "structure_relaxed_by_dft": {"cubic_cell_side_angstrom": 10.172, "positions_angstrom": {"Al": [[1.519, 7.589, 1.537], [7.364, 7.84, 3.824], [4.711, 3.848, 1.796], [5.182, 9.113, 9.306], [1.517, 9.587, 6.102], [3.265, 2.245, 5.944], [1.221, 5.284, 9.154], [9.817, 6.145, 4.032], [0.91, 0.233, 3.188], [8.052, 8.161, 8.852], [5.25, 6.402, 9.486], [5.679, 1.549, 0.531], [9.229, 6.137, 0.862], [7.061, 4.575, 4.345], [2.405, 8.015, 8.741], [9.47, 2.8, 2.673]], "N": [[5.781, 7.46, 2.928], [2.349, 0.908, 6.689]], "O": [[8.63, 0.154, 0.582], [6.132, 4.415, 5.799], [7.625, 8.505, 5.42], [2.815, 4.625, 9.506], [8.842, 7.326, 7.562], [4.458, 1.973, 4.734], [8.378, 1.424, 6.098], [1.326, 4.923, 7.405], [9.371, 1.525, 8.592], [9.884, 9.586, 6.679], [7.592, 5.933, 1.344], [5.948, 4.654, 2.933], [4.526, 9.885, 3.274], [0.184, 6.563, 2.278], [4.417, 0.063, 8.211], [5.665, 5.141, 8.395], [3.879, 7.89, 4.757], [9.458, 1.159, 3.567], [0.568, 3.92, 2.966], [4.696, 3.05, 0.091], [7.979, 6.073, 3.998], [2.032, 5.992, 5.046], [0.591, 9.237, 1.766], [1.488, 9.459, 4.426], [1.555, 7.015, 9.929], [9.901, 5.063, 9.921], [7.764, 9.743, 8.112], [8.373, 8.677, 2.686], [4.088, 3.393, 7.362], [1.849, 1.682, 2.977], [4.049, 7.672, 9.175], [5.34, 2.093, 2.248], [2.287, 7.969, 6.874], [7.116, 2.09, 9.933], [4.099, 5.984, 6.56], [10.0, 7.502, 5.107], [2.102, 3.434, 5.101], [8.07, 3.104, 3.916], [5.041, 5.63, 0.919], [6.43, 7.758, 9.338], [9.373, 2.544, 1.009], [3.077, 7.855, 2.214], [2.723, 1.97, 9.113], [9.052, 7.872, 0.195], [5.395, 10.059, 0.525], [6.76, 0.823, 4.06], [1.933, 9.642, 8.962], [9.949, 4.806, 5.2], [3.212, 3.971, 2.631]], "Si": [[6.163, 6.072, 2.05], [5.206, 1.127, 3.599], [4.288, 8.267, 3.209], [3.583, 3.312, 9.074], [5.097, 4.766, 6.961], [8.122, 1.523, 4.513], [1.99, 3.245, 3.322], [3.091, 6.974, 5.779], [1.227, 4.776, 5.83], [9.0, 8.115, 6.172], [8.825, 0.548, 7.414], [8.634, 1.647, 10.081], [2.876, 0.586, 8.254], [9.141, 9.051, 1.364]]}}, "run_times": ["a learned potential's quench at 7 K/ps in LAMMPS, 4 melts to a run, 4 runs (398 to 403 atoms): 3,898 to 4,359 s each on 4 vCPUs (AMD EPYC).", "a learned potential's quench of 6 small cells in LAMMPS (78 atoms): 241 s on 4 vCPUs (AMD EPYC).", "r²SCAN relaxation, 6 runs (78 to 83 atoms): 22 to 132 s each on 16 vCPUs (AMD EPYC).", "r²SCAN single point, 6 runs (78 to 83 atoms): 7 to 15 s each on 16 vCPUs (AMD EPYC, Intel Xeon).", "HSE06 single point, 6 runs (78 to 83 atoms): 13 to 27 s each on 16 vCPUs (AMD EPYC)."]}